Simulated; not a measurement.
{"formula": "Ta3NbMo8", "space_group": "Immm", "property": "orbital make-up of the electronic states", "method": {"name": "r²SCAN, with Löwdin's projections of the states", "program": "our DFT code", "known_error": "In our tests on 61 crystals, our DFT code and VASP agreed within 0.05 eV on a centre and 1 point on a share nine times in ten, but another choice of orbitals often changes a share by 10 to 60% of itself, and typically moves a centre by 0.1 eV, or by 0.3 for an early metal's d and 0.7 for a metal's p."}, "notes": ["Our DFT code projects the states on free atoms' orbitals, made orthogonal by Löwdin's method, and our own script averages over energy, so counts and shares are approximate.", "A shell's centre is the mean energy of the middle 80% of its filled states, over all its element's atoms, and its marks are the means around their 10% and 90% points. Its count includes its share of the bonds, so a formally empty shell has one too.", "Energies are from the Fermi level, and states are counted down to −17 eV. A shell may have gaps between its marks, so its centre is a mean and needn't be a level. Weight in a distant band can pull a mark far out, and the centre too.", "Densities of states are of both spins, and are converged to about 5%, except beside narrow peaks and in dips. Those at the Fermi level are averaged over about 0.1 eV, so beside a steep edge they take in its tail.", "The rest of the states lies in shells that aren't named, such as most elements' outer s, or in no orbital, as between the atoms. Most metals' empty p shells aren't projected on, so their neighbours' counts and shares take in part of that weight.", "These states are calculated without spin–orbit coupling, which would split Ta 5d."], "structure": {"cell": {"a": 4.516, "b": 9.013, "c": 9.626}, "sites": [["Ta", "2a", 0, 0, 0], ["Ta", "4h", 0, 0.2508, 0.5], ["Nb", "2d", 0.5, 0, 0.5], ["Mo", "4i", 0, 0, 0.3294], ["Mo", "4j", 0.5, 0, 0.1706], ["Mo", "8l", 0, 0.2501, 0.1708]], "relaxed_in": "r²SCAN", "starting_structure": "a guess, made by putting other elements into another crystal's structure, and relaxing or resizing it with learned potentials"}, "values": {"filled_shells": {"Ta 5d": {"electrons_per_atom": 3.9, "centre_eV": -2.41, "lower_mark_eV": -4.3, "upper_mark_eV": -0.8}, "Nb 4d": {"electrons_per_atom": 4.1, "centre_eV": -2.39, "lower_mark_eV": -4.3, "upper_mark_eV": -0.8}, "Mo 4d": {"electrons_per_atom": 5.2, "centre_eV": -2.46, "lower_mark_eV": -4.3, "upper_mark_eV": -0.9}}, "states_at_the_fermi_level_per_eV_per_atom": 0.41, "mean_states_per_eV_per_atom_in_ranges_from_the_fermi_level": {"−1.5 to 0 eV": 1.02, "−0.3 to 0 eV": 0.41, "0 to 0.3 eV": 0.43, "0 to 1.5 eV": 0.59}, "shares_at_the_fermi_level_percent": {"Mo 4d": 51, "Ta 5d": 19, "Nb 4d": 7, "the rest": 23}, "states_at_the_fermi_level_per_eV_per_atom_of_its_element": {"Ta 5d": 0.32, "Nb 4d": 0.34, "Mo 4d": 0.32}}, "ground_state": {"method": "r²SCAN", "program": "our DFT code", "energy_above_hull_meV_per_atom": 1, "magnetic_order": "none"}, "notes_on_the_results": {"notes": ["Within 1.5 eV of the Fermi level the density of states, per eV and atom and averaged over about 0.1 eV, is highest (1.67) at −1.10 eV. It stays above half of that from −2.93 to −0.63 eV, which reaches beyond those 1.5 eV. Within 1.5 eV of the Fermi level it is lowest (0.40) at −0.15 eV."]}, "run_times": {"this_property": ["Our DFT code, r²SCAN single point with density of states (12 atoms, 9×9×9 k-mesh, 16×16×16 k-mesh for the density of states): 92 s on 16 vCPUs (AMD EPYC)."]}}